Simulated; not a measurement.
{"formula": "Ca2ZnAs2", "space_group": "Ibam", "property": "band gap", "method": {"name": "HSE06, without phonons or spin–orbit coupling, but for the values that name the coupling", "program": "dft", "known_error": "In our tests on 27 semiconductors to which it gave under 1 eV, HSE06 missed the measured gap by 0.2 eV on average."}, "notes": ["In our tests on 16 gaps under 4 eV, HSE06 with the coupling was 0.2 eV narrower than measured on average, and it can be 1 eV narrower in an ionic crystal.", "Coordinates of k are in the reciprocal axes of the conventional cell."], "values": {"band_gap_eV": 0.92, "gap_type": "indirect", "valence_top_at": "Γ", "conduction_bottom_at": "zone-boundary point k = (0, 1, 0)", "least_direct_gap_eV": 1.34, "least_direct_gap_at": "Γ", "band_gap_with_spin_orbit_eV": 0.85}, "structure": {"cell": {"a": 6.377, "b": 12.195, "c": 6.087}, "sites": [["Ca", "8j", 0.1915, 0.3609, 0], ["Zn", "4a", 0, 0, 0.25], ["As", "8j", 0.2233, 0.1176, 0]], "relaxed_in": "r²SCAN", "starting_structure": "a guess, made by putting other elements into another crystal's structure, and relaxing or resizing it with learned potentials"}, "ground_state": {"method": "r²SCAN", "program": "dft", "energy_above_hull_meV_per_atom": 37, "band_gap_eV": 0.6, "magnetic_order": "none"}, "notes_on_the_results": {"notes": ["The gap with spin–orbit coupling is HSE06's, less the 0.07 eV that the coupling takes from the gap in r²SCAN on this structure.", "The remaining notes are on the crystal's structure and ground state.", "The crystal lies 37 meV per atom above another structure of this formula, one built by analogy with a form of Ca₂CdAs₂, in space group Cmc2_1."]}, "run_times": {"this_property": ["HSE06 single point with band energies (10 atoms, 75 k-points, bands at 1 k-point): 18 s on 16 vCPUs (AMD EPYC).", "r²SCAN+SOC single point with band energies (10 atoms, 72 k-points, with a search for the band edges over many further k-points): 15 s on 16 vCPUs (AMD EPYC).", "Together these used 8.8 vCPU-minutes.", "Of these, the runs added for a study of the band edges with spin–orbit coupling (methods run: r²SCAN+SOC) used 4.0 vCPU-minutes.", "A calculation may also rest on runs that weren't added for it."]}}